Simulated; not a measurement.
{"formula": "RbRe2O4F7", "space_group": "P2/c", "property": "orbital make-up of the electronic states", "method": {"name": "r²SCAN+rVV10, with Löwdin's projections of the states", "program": "our DFT code", "known_error": "In our tests on 61 crystals, our DFT code and VASP agreed within 0.05 eV on a centre and 1 point on a share nine times in ten, but another choice of orbitals often changes a share by 10 to 60% of itself, and typically moves a centre by 0.1 eV, or by 0.3 for an early metal's d and 0.7 for a metal's p."}, "notes": ["Our DFT code projects the states on free atoms' orbitals, made orthogonal by Löwdin's method, and our own script averages over energy, so counts and shares are approximate.", "A shell's centre is the mean energy of the middle 80% of its filled states, over all its element's atoms, and its marks are the means around their 10% and 90% points. Its count includes its share of the bonds, so a formally empty shell has one too.", "What a shell has below the lowest energy that is counted, as in the 2s bands of N, O and F, is left out, so its count can be short.", "Energies are from the valence-band top, and states are counted down to −12 eV, or −17 for Rb 4p. A shell may have gaps between its marks, so its centre is a mean and needn't be a level. Weight in a distant band can pull a mark far out, and the centre too.", "The shares of the highest filled and the lowest empty state are means over any states that are degenerate with them. Those within 0.3 eV can differ, since a flatter band nearby can outweigh that state.", "The rest of the states lies in shells that aren't named, such as most elements' outer s, or in no orbital, as between the atoms. Most metals' empty p shells aren't projected on, so their neighbours' counts and shares take in part of that weight.", "These states are calculated without spin–orbit coupling, which would split Rb 4p and Re 5d.", "The remaining notes are on the crystal's structure and ground state.", "The gap of a halide in r²SCAN+rVV10 is typically 25 to 35% too narrow, by our tests."], "structure": {"cell": {"a": 5.616, "b": 5.056, "c": 14.69, "beta": 106.37}, "sites": [["Rb", "2e", 0, 0.1703, 0.25], ["Re", "4g", 0.3709, 0.2531, 0.6057], ["O", "4g", 0.2454, 0.3834, 0.4979], ["O", "4g", 0.3695, 0.1022, 0.9055], ["F", "2f", 0.5, 0.8967, 0.25], ["F", "4g", 0.1229, 0.3637, 0.6655], ["F", "4g", 0.1848, 0.0574, 0.0895], ["F", "4g", 0.4657, 0.4446, 0.3369]], "relaxed_in": "r²SCAN+rVV10", "starting_structure": "a guess, made by putting other elements into another crystal's structure, and relaxing or resizing it with learned potentials"}, "values": {"filled_shells": {"Rb 4p": {"electrons_per_atom": 6.0, "centre_eV": -6.66, "lower_mark_eV": -6.8, "upper_mark_eV": -5.6}, "Re 5d": {"electrons_per_atom": 3.7, "centre_eV": -4.62, "lower_mark_eV": -5.5, "upper_mark_eV": -2.7}, "O 2p": {"electrons_per_atom": 4.5, "centre_eV": -1.95, "lower_mark_eV": -4.7, "upper_mark_eV": -0.3}, "F 2p": {"electrons_per_atom": 5.5, "centre_eV": -2.6, "lower_mark_eV": -5.1, "upper_mark_eV": -1.1}}, "shares_within_0.3_eV_of_the_valence_band_top_percent": {"O 2p": 84, "F 2p": 14, "the rest": 1}, "shares_within_0.3_eV_of_the_conduction_band_bottom_percent": {"Re 5d": 56, "O 2p": 25, "F 2p": 16, "the rest": 3}, "shares_of_the_highest_filled_state_percent": {"O 2p": 85, "F 2p": 14, "the rest": 1}, "shares_of_the_lowest_empty_state_percent": {"Re 5d": 58, "O 2p": 23, "F 2p": 16, "the rest": 3}}, "ground_state": {"method": "r²SCAN+rVV10", "program": "our DFT code", "energy_above_hull_meV_per_atom": 0, "magnetic_order": "none"}, "notes_on_the_results": {"notes": ["The highest energy at which Rb 4p holds most of the states is −6.56 eV, and the next band begins 0.85 eV above that."]}, "run_times": {"this_property": ["Our DFT code, r²SCAN+rVV10 single point with density of states (28 atoms, 75 k-points, 440-point k-mesh for the density of states): 92 s on 16 vCPUs (Intel Xeon)."]}}